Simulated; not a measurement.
{"material": "Fm-3m MgSe(100) on I4₁/a CaZnF₄(001)", "family": "junctions of semiconductors and insulators", "design": {"substrate": "CaZnF4", "film": "MgSe", "fit": 1}, "method": "One abrupt interface between two stoichiometric slabs in vacuum, at 0 K, with the film strained to the substrate. Indices are on the axes of each space group's standard setting. Each crystal was relaxed beforehand in r²SCAN+rVV10 in VASP. The learned potential PET-MAD ranked its faces and endings, and with D3 chose the arrangement, and but for magnetic metals and some other magnets set the film's thinning and inner displacements and each slab's far face, which DFT holds as they are. r²SCAN+rVV10 in our DFT code (PAW, 480 eV, dipole correction) relaxed up to 6 Å on each side of the interface, and the same atoms of each slab alone, for up to three pairs of endings. The values are those of the pair with the highest work of separation less the cost of its two cuts, which is the potential's less what the bare slabs gain in DFT. Band edges are those of the unstrained bulk crystals in HSE06, plus any spin–orbit shift from r²SCAN in VASP, lined up by the atoms' potentials in each slab's middle, and followed to the interface along any field there.", "check_against_measurements": {"summary": "The valence offsets were compared with published measurements on 103 pairs, whatever face was measured, and the conduction offsets on 40, many of them derived from measured gaps. They were 0.91 and 0.93 eV off (root mean square). Half of the valence offsets were within 0.38 eV, but 19 missed by over 1 eV, and the worst by 3.9 eV. Sorted afterwards, those with a face that is said to be made neutral by a partly filled plane, or with a warning of a field, did no better than predicting no change, and those with a gap of over 6 eV were about 1.2 eV off. The work and the dipole are unchecked. About a fifth of the library was added after this comparison: most of its magnets, ordered alloys and semimetals, every crystal of over 24 atoms, and those with Pr, Nd or a noble gas.", "properties": {"valence offset": {"bar": "missed, with a mean error in a change of 0.92 eV, against a bar of 0.35 and 1.76 for predicting no change", "least_change_taken_as_resolved": "0.95 eV"}, "conduction offset": {"bar": "missed, with a mean error in a change of 0.70 eV, against a bar of 0.35 and 1.42 for predicting no change", "least_change_taken_as_resolved": "0.95 eV"}}}, "known_limit": "Our DFT code often warns that a k-mesh, which is shifted off Γ, lacks the crystal's symmetry. For 107 bulk crystals with that warning, the HSE06 gaps were within 0.1 eV of VASP's. Its effect on the slabs is untested.", "warnings": ["Nothing tests how far the two crystals would react in time, or whether this interface could be grown. Other faces, endings or oxygen contents can give very different values."], "substrate": {"formula": "CaZnF4", "space_group": "I4_1/a", "lattice_lengths_A": [5.239, 5.239, 10.921], "face": "(001)", "cells_in_the_ending": 1, "outer_planes_before_relaxing": "F₂, CaZn at 1.0 Å, F₂ at 2.0 Å, F₂ at 2.7 Å", "on_the_relaxed_bare_face": "each element's outermost atom lies at a depth of 0.0 Å for F, 0.8 Å for Zn and 1.0 Å for Ca", "hse06_gap_eV": 7.82, "r2scan_rvv10_gap_without_spin_orbit_coupling_eV": 6.02, "spin_orbit_coupling_included": true, "bare_ionisation_energy_eV": 10.4, "bare_electron_affinity_eV": 2.58}, "film": {"formula": "MgSe", "space_group": "Fm-3m", "lattice_lengths_A": [5.451, 5.451, 5.451], "face": "(100)", "cells_in_the_ending": 1, "outer_planes_before_relaxing": "MgSe, MgSe at 2.7 Å", "on_the_relaxed_bare_face": "each element's outermost atom lies at a depth of 0.0 Å for Se and 0.3 Å for Mg", "note": "The lattice lengths are the unstrained crystal's, and the bare levels the strained film's.", "hse06_gap_eV": 2.54, "r2scan_rvv10_gap_without_spin_orbit_coupling_eV": 2.47, "spin_orbit_coupling_included": true, "bare_ionisation_energy_eV": 5.54, "bare_electron_affinity_eV": 3.0}, "fit": "2 cells of MgSe(100) on 1 of CaZnF₄(001), with [010] along [100], in 27.5 Å² and 70 atoms; the film is strained by −3.9% and −3.9% in the plane and +2.5% along its normal", "values": {"valence_offset_eV": 4.41, "conduction_offset_eV": -0.88, "work_of_separation_J_per_m2": 1.19, "shortest_distance_across_A": 1.97, "interface_dipole_eV": -0.45, "alignment": "straddling (type I), with the lower conduction edge in MgSe and the higher valence edge in MgSe"}, "standard_errors": {}, "definitions": {"valence_offset_eV": "The film's valence edge less the substrate's.", "conduction_offset_eV": "The film's conduction edge less the substrate's.", "work_of_separation_J_per_m2": "The energy to part the interface into two relaxed slabs, with the film still strained.", "shortest_distance_across_A": "The shortest distance between an atom of the substrate and one of the film.", "interface_dipole_eV": "How far joining raises the film's levels against the substrate's, from where a common vacuum level puts them."}, "search": ["the learned potential PET-MAD, with D3's dispersion, relaxed 32 placings, and has a work of separation of 1.30 J/m² for this one", "CaZnF₄ ends, before relaxing and in one cell of its face, in F₂, CaZn at 1.0 Å, F₂ at 2.0 Å, F₂ at 2.7 Å", "MgSe ends, before relaxing and in one cell of its face, in MgSe, MgSe at 2.7 Å"], "other_endings": [], "bonding": "shortest distance across 1.97 Å (Mg–F, the film's atom first); contacts within 1.17 times their covalent radii and 0.7 Å of both atoms' shortest: Mg–F 7.3 per nm² at 1.97–1.99 Å, Se–Zn 3.6 per nm² at 2.65 Å, Se–Ca 3.6 per nm² at 3.10 Å", "structure": {"cell_A": [[5.239, 0.0, 0.0], [0.0, 5.239, 0.0], [0.0, 0.0, 50.4]], "symbols": "F F Ca Zn F F F F Ca Zn F F F F Ca Zn F F F F Ca Zn F F F F Ca Zn F F F F Ca Zn F F F F Ca Zn F F Mg Se Mg Se Mg Se Mg Se Mg Se Mg Se Mg Se Mg Se Mg Se Mg Se Mg Se Mg Se Mg Se Mg Se", "substrate_atoms": 42, "positions_from_the_learned_potential_A": [[4.13, 3.94, 6.71], [1.11, 1.3, 6.7], [2.62, 2.62, 7.71], [5.24, 0.0, 7.51], [3.88, 0.94, 8.55], [1.35, 4.3, 8.56], [1.39, 1.71, 9.46], [3.85, 3.54, 9.46], [2.62, 0.0, 10.37], [5.24, 2.62, 10.42], [0.95, 4.0, 11.37], [4.29, 1.24, 11.38], [1.66, 1.27, 12.14], [3.57, 3.97, 12.14], [0.0, 0.0, 13.14], [2.62, 2.62, 13.14], [1.27, 3.57, 14.14], [3.97, 1.66, 14.14], [3.97, 4.28, 14.87], [1.27, 0.95, 14.87], [0.0, 2.62, 15.87], [2.62, 0.0, 15.87], [3.57, 1.35, 16.87], [1.66, 3.89, 16.87], [4.28, 3.89, 17.6], [0.95, 1.35, 17.6], [2.62, 2.62, 18.6], [0.0, 0.0, 18.6], [3.89, 0.95, 19.6], [1.35, 4.28, 19.6], [1.4, 1.67, 20.4], [3.88, 3.59, 20.35], [2.64, 5.24, 21.34], [0.01, 2.65, 21.29], [1.0, 3.95, 22.34], [4.4, 1.19, 22.24], [1.79, 1.3, 23.24], [3.64, 3.89, 23.11], [0.02, 5.24, 23.95], [2.66, 2.65, 24.29], [1.83, 4.33, 24.97], [4.44, 1.92, 24.9], [1.93, 4.54, 43.44], [4.55, 4.54, 43.7], [4.56, 4.54, 40.91], [1.93, 4.54, 40.77], [1.94, 4.55, 38.02], [4.56, 4.55, 38.02], [4.56, 4.55, 35.23], [1.94, 4.55, 35.23], [1.94, 4.55, 32.44], [4.56, 4.55, 32.44], [4.56, 4.56, 29.62], [1.94, 4.55, 29.69], [4.55, 1.93, 26.88], [4.52, 4.54, 26.91], [4.55, 1.92, 43.44], [1.94, 1.92, 43.7], [1.94, 1.93, 40.91], [4.55, 1.92, 40.77], [4.56, 1.93, 38.02], [1.94, 1.93, 38.02], [1.94, 1.93, 35.23], [4.56, 1.93, 35.23], [4.56, 1.93, 32.44], [1.94, 1.93, 32.44], [1.95, 1.93, 29.62], [4.56, 1.93, 29.68], [1.91, 4.5, 26.93], [1.92, 1.87, 26.79]], "relaxed_positions_A": [[4.13, 3.94, 6.71], [1.11, 1.3, 6.7], [2.62, 2.62, 7.71], [5.24, 0.0, 7.51], [3.88, 0.94, 8.55], [1.35, 4.3, 8.56], [1.39, 1.71, 9.46], [3.85, 3.54, 9.46], [2.62, 0.0, 10.37], [5.24, 2.62, 10.42], [0.95, 4.0, 11.37], [4.29, 1.24, 11.38], [1.66, 1.27, 12.14], [3.57, 3.97, 12.14], [0.0, 0.0, 13.14], [2.62, 2.62, 13.14], [1.27, 3.57, 14.14], [3.97, 1.66, 14.14], [3.97, 4.28, 14.87], [1.27, 0.95, 14.87], [0.0, 2.62, 15.87], [2.62, 0.0, 15.87], [3.57, 1.35, 16.87], [1.66, 3.89, 16.87], [4.28, 3.89, 17.6], [0.95, 1.35, 17.6], [2.62, 2.62, 18.6], [0.0, 0.0, 18.6], [3.89, 0.95, 19.6], [1.35, 4.28, 19.6], [1.38, 1.67, 20.37], [3.9, 3.58, 20.33], [2.64, 5.23, 21.35], [0.0, 2.64, 21.32], [0.99, 3.96, 22.31], [4.39, 1.17, 22.22], [1.78, 1.32, 23.19], [3.64, 3.86, 23.08], [0.02, 5.23, 23.94], [2.66, 2.63, 24.31], [1.84, 4.35, 24.93], [4.46, 1.92, 24.87], [1.95, 4.55, 43.43], [4.57, 4.55, 43.68], [4.57, 4.55, 40.9], [1.95, 4.55, 40.76], [1.95, 4.55, 38.01], [4.57, 4.55, 38.01], [4.57, 4.55, 35.22], [1.95, 4.55, 35.22], [1.95, 4.55, 32.43], [4.57, 4.55, 32.43], [4.56, 4.56, 29.6], [1.94, 4.55, 29.64], [4.56, 1.93, 26.85], [4.54, 4.54, 26.88], [4.56, 1.93, 43.43], [1.95, 1.93, 43.68], [1.95, 1.93, 40.9], [4.57, 1.93, 40.76], [4.57, 1.93, 38.01], [1.95, 1.93, 38.01], [1.95, 1.93, 35.22], [4.57, 1.93, 35.22], [4.57, 1.93, 32.43], [1.95, 1.93, 32.43], [1.96, 1.93, 29.64], [4.58, 1.93, 29.63], [1.93, 4.51, 26.9], [1.93, 1.88, 26.74]], "largest_force_eV_per_A": 0.058}, "run_times": ["structure search with the learned potential PET-MAD and D3 (70 atoms): 210 s on 16 vCPUs (AMD EPYC).", "r²SCAN+rVV10 potentials and edges of a bulk crystal in our DFT code, 2 runs (2 to 12 atoms): 5 to 9 s each on 16 vCPUs (AMD EPYC).", "HSE06 band edges of a bulk crystal in our DFT code, 2 runs (2 to 12 atoms): 6 to 11 s each on 16 vCPUs (AMD EPYC).", "r²SCAN+rVV10 relaxation of a slab in our DFT code, 3 runs (28 to 70 atoms): 34 to 289 s each on 16 vCPUs (AMD EPYC, Intel Xeon).", "r²SCAN+rVV10 single point of a slab in our DFT code, 3 runs (28 to 70 atoms): 17 to 94 s each on 16 vCPUs (AMD EPYC, Intel Xeon)."]}